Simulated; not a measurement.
{"series": "Adsorption of H2O on anatase TiO₂(001)", "what_changes": "how the surface is ended", "about": "These values are gathered from the members' own records, and the series may have further members that aren't given here. A pair of members is compared in the methods that have both. The methods disagree on it if two put it in opposite orders, each by more than any stated margin, and it's otherwise too close to tell if one is within that margin. Signs are counted likewise. A percentage is null where the mean size is within the margin. Agreement between methods doesn't show that they're right.", "quantities": [{"quantity": "adsorption energy, in eV", "methods_and_checks": ["Plane-wave PAW DFT, with one adsorbate in a periodic slab's cell. A learned potential proposed the poses, r²SCAN+rVV10 relaxed the best, and the other functionals took its lowest structure, which they relaxed again on metals and left as it was elsewhere, so another form may be lower in them. Each value is for the lowest structure found in which the adsorbate stays whole, counted from the clean slab and the free adsorbate, and is negative for binding. A member that reacted in every start, or in effect in its lowest structure, is missing. Reactions weren't searched for and no barrier was calculated, so a member with no remark on a lower product may be only metastable too. Members can also differ in their cell, as each one's coverage shows, and unlike surfaces in their slab's thickness and in how fully they're ended."], "members": [{"member": "bare anatase TiO₂(001)", "note": "0.8 per nm²; O bonded to the surface's Ti at 2.17 Å, hydrogen-bonded, with 1 Ti–O bond of the slab opened; counted from a metastable form of the clean slab; the search also met a lower product of a reaction, at -2.11 eV in r²SCAN+rVV10", "r²SCAN+rVV10": -0.85, "rev-vdW-DF2": -0.73, "RPBE-D3": -0.71, "HSE06-D3": -0.89, "ωB97M-V": -0.81}, {"member": "fluorinated anatase TiO₂(001), with 4.7 terminal F per nm²", "note": "0.8 per nm²; O bonded to the surface's Ti at 2.13 Å, hydrogen-bonded; its class is unchecked against measurements", "r²SCAN+rVV10": -1.04, "rev-vdW-DF2": -0.83, "RPBE-D3": -0.66, "HSE06-D3": -0.78, "ωB97M-V": -0.96}, {"member": "hydroxylated anatase TiO₂(001), with 4.7 terminal OH per nm²", "note": "0.8 per nm²; hydrogen-bonded; its class is unchecked against measurements", "r²SCAN+rVV10": -0.71, "rev-vdW-DF2": -0.67, "RPBE-D3": -0.61, "HSE06-D3": -0.69, "ωB97M-V": -0.6}], "agreement": {"margin": 0.05, "all methods": {"on_each_member's_sign": {"agree": 3, "disagree": 0}, "on_each_pair's_order": {"agree": 1, "disagree": 1, "too_close_to_tell": 1}}, "rev-vdW-DF2 against r²SCAN+rVV10": {"on_each_member's_sign": {"agree": 3, "disagree": 0}, "on_each_pair's_order": {"agree": 3, "disagree": 0}, "mean_difference": 0.123, "mean_absolute_difference_as_percent_of_the_mean_size": 14.2, "mean_absolute_difference_in_changes_between_members_as_percent_of_their_mean_size": 51.5}, "RPBE-D3 against r²SCAN+rVV10": {"on_each_member's_sign": {"agree": 3, "disagree": 0}, "on_each_pair's_order": {"agree": 1, "disagree": 0, "too_close_to_tell": 2}, "mean_difference": 0.207, "mean_absolute_difference_as_percent_of_the_mean_size": 23.8, "mean_absolute_difference_in_changes_between_members_as_percent_of_their_mean_size": 84.8}, "HSE06-D3 against r²SCAN+rVV10": {"on_each_member's_sign": {"agree": 3, "disagree": 0}, "on_each_pair's_order": {"agree": 2, "disagree": 1}, "mean_difference": 0.08, "mean_absolute_difference_as_percent_of_the_mean_size": 12.3, "mean_absolute_difference_in_changes_between_members_as_percent_of_their_mean_size": 90.9}, "ωB97M-V against r²SCAN+rVV10": {"on_each_member's_sign": {"agree": 3, "disagree": 0}, "on_each_pair's_order": {"agree": 3, "disagree": 0}, "mean_difference": 0.0767, "mean_absolute_difference_as_percent_of_the_mean_size": 8.8, "mean_absolute_difference_in_changes_between_members_as_percent_of_their_mean_size": 21.2}}}]}